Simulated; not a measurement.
{"material": "P-43n Ag₃PO₄(110) on F-43m CdS(110)", "family": "junctions of semiconductors and insulators", "design": {"substrate": "CdS F-43m", "film": "Ag3PO4", "fit": 1}, "method": "One abrupt interface between two stoichiometric slabs in vacuum, at 0 K, with the film strained to the substrate. Indices are on the axes of each space group's standard setting. Each crystal was relaxed beforehand in r²SCAN+rVV10 in VASP. The learned potential PET-MAD ranked its faces and endings, and with D3 chose the arrangement, and but for magnetic metals and some other magnets set the film's thinning and inner displacements and each slab's far face, which DFT holds as they are. r²SCAN+rVV10 in our DFT code (PAW, 480 eV, dipole correction) relaxed up to 6 Å on each side of the interface, and the same atoms of each slab alone, for up to three pairs of endings. The values are those of the pair with the highest work of separation less the cost of its two cuts, which is the potential's less what the bare slabs gain in DFT. Band edges are those of the unstrained bulk crystals in HSE06, plus any spin–orbit shift from r²SCAN in VASP, lined up by the atoms' potentials in each slab's middle, and followed to the interface along any field there.", "check_against_measurements": {"summary": "The valence offsets were compared with published measurements on 103 pairs, whatever face was measured, and the conduction offsets on 40, many of them derived from measured gaps. They were 0.91 and 0.93 eV off (root mean square). Half of the valence offsets were within 0.38 eV, but 19 missed by over 1 eV, and the worst by 3.9 eV. Sorted afterwards, those with a face that is said to be made neutral by a partly filled plane, or with a warning of a field, did no better than predicting no change, and those with a gap of over 6 eV were about 1.2 eV off. The work and the dipole are unchecked. About a fifth of the library was added after this comparison: most of its magnets, ordered alloys and semimetals, every crystal of over 24 atoms, and those with Pr, Nd or a noble gas.", "properties": {"valence offset": {"bar": "missed, with a mean error in a change of 0.92 eV, against a bar of 0.35 and 1.76 for predicting no change", "least_change_taken_as_resolved": "0.95 eV"}, "conduction offset": {"bar": "missed, with a mean error in a change of 0.70 eV, against a bar of 0.35 and 1.42 for predicting no change", "least_change_taken_as_resolved": "0.95 eV"}}}, "known_limit": "Our DFT code often warns that a k-mesh, which is shifted off Γ, lacks the crystal's symmetry. For 107 bulk crystals with that warning, the HSE06 gaps were within 0.1 eV of VASP's. Its effect on the slabs is untested.", "warnings": ["Nothing tests how far the two crystals would react in time, or whether this interface could be grown. Other faces, endings or oxygen contents can give very different values."], "caution": "Some of these results are doubtful; see the notes after them.", "substrate": {"formula": "CdS", "space_group": "F-43m", "lattice_lengths_A": [5.862, 5.862, 5.862], "face": "(110)", "cells_in_the_ending": 1, "outer_planes_before_relaxing": "CdS, CdS at 2.1 Å", "on_the_relaxed_bare_face": "each element's outermost atom lies at a depth of 0.0 Å for S and 0.7 Å for Cd", "hse06_gap_eV": 2.11, "r2scan_rvv10_gap_without_spin_orbit_coupling_eV": 1.5, "spin_orbit_coupling_included": true, "bare_ionisation_energy_eV": 6.69, "bare_electron_affinity_eV": 4.58}, "film": {"formula": "Ag3PO4", "space_group": "P-43n", "lattice_lengths_A": [5.982, 5.982, 5.982], "face": "(110)", "cells_in_the_ending": 1, "outer_planes_before_relaxing": "Ag, Ag₂O₂ at 1.0 Å, P₂O₄ at 2.1 Å (the cut goes through a plane of Ag₂, and leaves it partly filled, with Ag)", "on_the_relaxed_bare_face": "each element's outermost atom lies at a depth of 0.0 Å for Ag, 0.2 Å for O and 1.3 Å for P", "note": "The lattice lengths are the unstrained crystal's, and the bare levels the strained film's.", "hse06_gap_eV": 1.77, "r2scan_rvv10_gap_without_spin_orbit_coupling_eV": 0.56, "spin_orbit_coupling_included": true, "bare_ionisation_energy_eV": 6.28, "bare_electron_affinity_eV": 4.51}, "fit": "1 cell of Ag₃PO₄(110) on 2 of CdS(110), with [001] along [001], in 48.6 Å² and 140 atoms; the film is strained by −2.0% and −2.0% in the plane and +3.4% along its normal", "values": {"valence_offset_eV": 0.32, "conduction_offset_eV": -0.02, "work_of_separation_J_per_m2": 0.94, "shortest_distance_across_A": 2.19, "interface_dipole_eV": -0.09, "alignment": "between types I and II, as the two conduction edges are nearly level"}, "standard_errors": {}, "definitions": {"valence_offset_eV": "The film's valence edge less the substrate's.", "conduction_offset_eV": "The film's conduction edge less the substrate's.", "work_of_separation_J_per_m2": "The energy to part the interface into two relaxed slabs, with the film still strained.", "shortest_distance_across_A": "The shortest distance between an atom of the substrate and one of the film.", "interface_dipole_eV": "How far joining raises the film's levels against the substrate's, from where a common vacuum level puts them."}, "search": ["the learned potential PET-MAD, with D3's dispersion, relaxed 32 placings, and has a work of separation of 0.92 J/m² for this one", "CdS ends, before relaxing and in one cell of its face, in CdS, CdS at 2.1 Å", "Ag₃PO₄ ends, before relaxing and in one cell of its face, in Ag, Ag₂O₂ at 1.0 Å, P₂O₄ at 2.1 Å (the cut goes through a plane of Ag₂, and leaves it partly filled, with Ag)"], "other_endings": [], "bonding": "shortest distance across 2.19 Å (O–Cd, the film's atom first); contacts within 1.17 times their covalent radii and 0.7 Å of both atoms' shortest: O–Cd 2.1 per nm² at 2.19 Å, Ag–S 4.1 per nm² at 2.36–2.40 Å, Ag–Cd 2.1 per nm² at 2.96 Å", "structure": {"cell_A": [[0.0, 5.862, 0.0], [-8.29, 0.0, 0.0], [0.0, 0.0, 61.44]], "symbols": "Cd S Cd S Cd S Cd S Cd S Cd S Cd S Cd S Cd S Cd S Cd S Cd S Cd S Cd S Cd S Cd S Cd S Cd S Cd S Cd S Cd S Cd S Ag O O Ag Ag P P O O O O Ag Ag O O Ag Ag O O Ag Ag P P O O O O Ag Ag O O Ag Ag O O Ag Ag P P O O O O Ag Ag O O Ag Ag O O Ag Ag P P O O O O Ag Ag O O Ag Ag O O Ag Ag P P O O O O Ag Ag O O Ag Ag O O Ag Ag P P O O O O Ag Ag O O Ag", "substrate_atoms": 44, "positions_from_the_learned_potential_A": [[-4.14, 0.44, 7.59], [-2.06, 1.59, 6.94], [-2.07, 2.96, 9.04], [-4.14, 4.42, 9.21], [-4.14, 0.05, 11.28], [-2.07, 1.51, 11.18], [-2.07, 2.93, 13.29], [-4.15, 4.4, 13.29], [-4.15, 0.0, 15.36], [-2.07, 1.47, 15.36], [-2.07, 2.93, 17.43], [-4.15, 4.4, 17.43], [-4.15, 0.0, 19.5], [-2.07, 1.47, 19.5], [-2.07, 2.93, 21.58], [-4.15, 4.4, 21.58], [-4.14, 0.0, 23.65], [-2.06, 1.45, 23.62], [-2.06, 2.96, 25.65], [-4.16, 4.36, 25.7], [-4.15, 5.76, 27.76], [-2.17, 1.48, 27.67], [-8.28, 0.44, 7.59], [-6.21, 1.59, 6.94], [-6.21, 2.96, 9.04], [-8.28, 4.42, 9.21], [-8.29, 0.05, 11.28], [-6.21, 1.51, 11.18], [-6.22, 2.93, 13.29], [0.0, 4.4, 13.29], [0.0, 0.0, 15.36], [-6.22, 1.47, 15.36], [-6.22, 2.93, 17.43], [0.0, 4.4, 17.43], [0.0, 0.0, 19.5], [-6.22, 1.47, 19.5], [-6.22, 2.93, 21.58], [0.0, 4.4, 21.58], [-8.29, 5.82, 23.66], [-6.23, 1.44, 23.62], [-6.23, 2.9, 25.68], [-8.28, 4.41, 25.79], [-0.04, 0.25, 27.64], [-6.17, 1.42, 27.72], [-5.95, 5.37, 54.5], [-8.22, 0.06, 54.22], [-4.5, 3.5, 54.3], [-3.34, 5.28, 53.71], [-0.82, 2.03, 53.89], [-0.21, 5.02, 52.99], [-4.42, 2.42, 53.21], [-5.67, 1.51, 53.22], [-3.15, 1.54, 53.39], [-1.39, 4.06, 53.25], [-7.25, 4.18, 52.64], [-7.32, 1.96, 51.7], [-5.57, 5.25, 51.64], [-0.55, 0.07, 51.77], [-4.31, 3.11, 51.8], [-2.51, 0.34, 50.94], [-2.27, 3.24, 50.91], [-4.44, 0.21, 49.89], [-0.24, 3.09, 49.93], [-7.7, 5.23, 49.72], [-5.31, 2.34, 49.77], [-4.41, 5.15, 48.63], [-0.27, 2.22, 48.63], [-1.53, 1.33, 48.67], [-7.29, 1.34, 48.6], [-5.68, 4.26, 48.59], [-3.14, 4.27, 48.66], [-3.39, 2.27, 47.49], [-1.27, 5.2, 47.51], [-4.39, 0.18, 47.36], [-0.29, 3.11, 47.36], [-6.49, 0.78, 46.45], [-6.49, 3.71, 46.45], [-0.29, 0.18, 45.53], [-4.39, 3.11, 45.53], [-3.38, 5.2, 45.4], [-1.28, 2.27, 45.39], [-0.27, 5.15, 44.26], [-4.42, 2.22, 44.26], [-5.68, 1.33, 44.3], [-3.15, 1.34, 44.23], [-1.53, 4.26, 44.22], [-7.29, 4.27, 44.29], [-7.53, 2.27, 43.12], [-5.42, 5.2, 43.13], [-0.24, 0.18, 42.99], [-4.44, 3.11, 42.99], [-2.34, 0.78, 42.08], [-2.34, 3.71, 42.07], [-4.43, 0.18, 41.15], [-0.25, 3.11, 41.16], [-7.52, 5.2, 41.03], [-5.43, 2.27, 41.02], [-4.41, 5.15, 39.89], [-0.27, 2.22, 39.89], [-1.53, 1.33, 39.92], [-7.29, 1.34, 39.85], [-5.68, 4.26, 39.85], [-3.14, 4.27, 39.92], [-3.39, 2.27, 38.75], [-1.27, 5.2, 38.76], [-4.39, 0.18, 38.62], [-0.29, 3.11, 38.62], [-6.49, 0.78, 37.7], [-6.49, 3.71, 37.7], [-0.29, 0.18, 36.78], [-4.39, 3.11, 36.78], [-3.38, 5.2, 36.66], [-1.28, 2.27, 36.65], [-0.27, 5.15, 35.51], [-4.42, 2.22, 35.52], [-5.68, 1.33, 35.55], [-3.15, 1.34, 35.48], [-1.53, 4.26, 35.48], [-7.29, 4.27, 35.55], [-7.62, 2.29, 34.37], [-5.34, 5.23, 34.38], [-0.27, 0.19, 34.25], [-4.45, 3.11, 34.24], [-2.32, 0.45, 33.26], [-2.36, 3.42, 33.3], [-4.3, 0.05, 32.28], [-0.22, 3.49, 32.51], [-7.31, 5.59, 32.31], [-5.52, 2.2, 32.42], [-4.41, 5.0, 31.02], [-0.24, 2.66, 31.19], [-1.44, 1.67, 31.27], [-7.23, 1.84, 31.06], [-5.89, 4.89, 30.61], [-3.84, 3.6, 31.37], [-3.07, 2.6, 29.56], [-1.14, 5.56, 30.42], [-3.57, 5.59, 29.87], [-0.4, 3.61, 29.98], [-6.11, 3.23, 29.22]], "relaxed_positions_A": [[-4.14, 0.44, 7.59], [-2.06, 1.59, 6.94], [-2.07, 2.96, 9.04], [-4.14, 4.42, 9.21], [-4.14, 0.05, 11.28], [-2.07, 1.51, 11.18], [-2.07, 2.93, 13.29], [-4.15, 4.4, 13.29], [-4.15, 0.0, 15.36], [-2.07, 1.47, 15.36], [-2.07, 2.93, 17.43], [-4.15, 4.4, 17.43], [-4.15, 0.0, 19.5], [-2.07, 1.47, 19.5], [-2.07, 2.93, 21.58], [-4.15, 4.4, 21.58], [-4.15, 0.01, 23.65], [-2.06, 1.44, 23.62], [-2.06, 2.96, 25.65], [-4.16, 4.35, 25.69], [-4.14, 5.74, 27.77], [-2.17, 1.49, 27.66], [-8.28, 0.44, 7.59], [-6.21, 1.59, 6.94], [-6.21, 2.96, 9.04], [-8.28, 4.42, 9.21], [-8.29, 0.05, 11.28], [-6.21, 1.51, 11.18], [-6.22, 2.93, 13.29], [0.0, 4.4, 13.29], [0.0, 0.0, 15.36], [-6.22, 1.47, 15.36], [-6.22, 2.93, 17.43], [0.0, 4.4, 17.43], [0.0, 0.0, 19.5], [-6.22, 1.47, 19.5], [-6.22, 2.93, 21.58], [0.0, 4.4, 21.58], [-8.29, 5.82, 23.67], [-6.23, 1.45, 23.62], [-6.23, 2.89, 25.69], [-8.28, 4.41, 25.8], [-0.04, 0.24, 27.71], [-6.16, 1.41, 27.73], [-5.95, 5.38, 54.47], [-8.22, 0.07, 54.19], [-4.5, 3.5, 54.28], [-3.35, 5.29, 53.69], [-0.83, 2.04, 53.87], [-0.21, 5.03, 52.97], [-4.42, 2.42, 53.19], [-5.67, 1.52, 53.19], [-3.16, 1.55, 53.37], [-1.39, 4.06, 53.23], [-7.26, 4.19, 52.62], [-7.32, 1.96, 51.68], [-5.58, 5.26, 51.62], [-0.55, 0.08, 51.75], [-4.31, 3.12, 51.78], [-2.51, 0.35, 50.91], [-2.27, 3.25, 50.89], [-4.44, 0.21, 49.87], [-0.24, 3.1, 49.9], [-7.7, 5.24, 49.7], [-5.31, 2.35, 49.75], [-4.42, 5.16, 48.61], [-0.27, 2.23, 48.61], [-1.54, 1.34, 48.65], [-7.3, 1.34, 48.58], [-5.68, 4.27, 48.57], [-3.15, 4.28, 48.64], [-3.39, 2.28, 47.47], [-1.28, 5.21, 47.48], [-4.39, 0.19, 47.34], [-0.3, 3.12, 47.34], [-6.49, 0.79, 46.43], [-6.49, 3.72, 46.42], [-0.29, 0.18, 45.5], [-4.39, 3.12, 45.51], [-3.38, 5.21, 45.38], [-1.28, 2.27, 45.37], [-0.27, 5.16, 44.24], [-4.42, 2.23, 44.24], [-5.68, 1.34, 44.28], [-3.15, 1.34, 44.2], [-1.54, 4.27, 44.2], [-7.29, 4.28, 44.27], [-7.54, 2.28, 43.1], [-5.42, 5.21, 43.11], [-0.25, 0.19, 42.97], [-4.44, 3.12, 42.97], [-2.35, 0.79, 42.06], [-2.35, 3.72, 42.05], [-4.44, 0.18, 41.13], [-0.25, 3.12, 41.13], [-7.53, 5.21, 41.01], [-5.43, 2.27, 41.0], [-4.42, 5.16, 39.86], [-0.27, 2.23, 39.87], [-1.54, 1.34, 39.9], [-7.3, 1.34, 39.83], [-5.68, 4.27, 39.83], [-3.15, 4.28, 39.9], [-3.39, 2.28, 38.73], [-1.28, 5.21, 38.74], [-4.39, 0.19, 38.6], [-0.3, 3.12, 38.6], [-6.49, 0.79, 37.68], [-6.49, 3.72, 37.68], [-0.29, 0.18, 36.76], [-4.39, 3.12, 36.76], [-3.38, 5.21, 36.64], [-1.28, 2.27, 36.62], [-0.27, 5.16, 35.49], [-4.42, 2.23, 35.49], [-5.68, 1.34, 35.53], [-3.15, 1.34, 35.46], [-1.54, 4.27, 35.46], [-7.29, 4.28, 35.53], [-7.63, 2.29, 34.37], [-5.35, 5.24, 34.38], [-0.26, 0.2, 34.22], [-4.46, 3.11, 34.22], [-2.33, 0.58, 33.25], [-2.36, 3.55, 33.3], [-4.32, 0.08, 32.3], [-0.24, 3.44, 32.48], [-7.31, 5.54, 32.31], [-5.53, 2.23, 32.41], [-4.41, 5.04, 31.04], [-0.23, 2.61, 31.17], [-1.43, 1.62, 31.22], [-7.22, 1.79, 31.06], [-5.88, 4.89, 30.62], [-3.82, 3.64, 31.38], [-3.1, 2.57, 29.59], [-1.17, 5.48, 30.37], [-3.58, 5.65, 29.89], [-0.36, 3.54, 29.95], [-6.1, 3.21, 29.25]], "largest_force_eV_per_A": 0.057}, "notes_on_the_results": {"warnings": ["Ag₃PO₄'s bare levels, and so the dipole, are those of its partly filled plane, and may be far from a real surface's. So may the line-up, where the crystals hardly bond.", "Alone, the slab of Ag₃PO₄ has rearranged, moving an atom of Ag by 1.6 Å. Its bare levels are that slab's, and the work is measured against it."]}, "run_times": ["structure search with the learned potential PET-MAD and D3 (140 atoms): 365 s on 16 vCPUs (AMD EPYC).", "r²SCAN+rVV10 potentials and edges of a bulk crystal in our DFT code, 2 runs (2 to 16 atoms): 12 to 13 s each on 16 vCPUs (Intel Xeon).", "HSE06 band edges of a bulk crystal in our DFT code, 2 runs (2 to 16 atoms): 7 to 15 s each on 16 vCPUs (AMD EPYC, Intel Xeon).", "r²SCAN+rVV10 relaxation of a slab in our DFT code, 3 runs (44 to 140 atoms): 21 to 318 s each on 16 vCPUs (AMD EPYC).", "r²SCAN+rVV10 single point of a slab in our DFT code, 3 runs (44 to 140 atoms): 29 to 212 s each on 16 vCPUs (AMD EPYC)."]}